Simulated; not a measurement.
{"material": "P2₁/m MoTe₂(001) on Fm-3m MnS(100)", "family": "metals on semiconductors and insulators", "design": {"substrate": "MnS", "film": "MoTe2 P2_1/m", "fit": 1}, "method": "One abrupt interface between two stoichiometric slabs in vacuum, at 0 K, with the film strained to the substrate. Indices are on the axes of each space group's standard setting. Each crystal was relaxed beforehand in r²SCAN+rVV10 in VASP. The learned potential PET-MAD ranked its faces and endings, and with D3 chose the arrangement, and but for magnetic metals and some other magnets set the film's thinning and inner displacements and each slab's far face, which DFT holds as they are. r²SCAN+rVV10 in our DFT code (PAW, 480 eV, dipole correction) relaxed up to 6 Å on each side of the interface, and the same atoms of each slab alone, for up to three pairs of endings. The values are those of the pair with the highest work of separation less the cost of its two cuts, which is the potential's less what the bare slabs gain in DFT. Band edges are those of the unstrained bulk crystals in HSE06, plus any spin–orbit shift from r²SCAN in VASP, lined up by the atoms' potentials in each slab's middle, and followed to the interface along any field there.", "check_against_measurements": {"summary": "The barriers were compared with published measurements on 249 pairs, whatever face was measured and with a pair's two barriers related by its measured gap, and were 0.45 eV off for electrons and 0.53 for holes (root mean square), with the largest misses on wide gaps. Their differences between two substrates under one metal beat predicting none, though for electrons only narrowly without the gaps of over 5 eV, but those between two metals on one substrate didn't: they were 0.44 eV off against 0.38, though 70% of those measured at 0.2 eV or more had the right sign. The works were compared with those of 62 pairs, mostly from liquid drops on ceramics or glass and then raised by 28% (the median by which the solid metals' calculated surface energies exceed their liquids' measured surface tensions), and were 0.76 J/m² too high on average, most of all on nitrides, SiC and diamond, and their differences were worse than predicting none (1.04 against 0.54 J/m²). The dipole is unchecked. Where two metals' barriers were calculated to differ by 0.65 eV or more, the measured difference was typically a third of that, so a ranking of metals is the calculation's, and may not hold in real contacts. The 25 electron barriers that were calculated at 0.6 eV or less, with 1.5 eV or more for holes, were 0.5 eV too low on average. About a fifth of the library was added after this comparison: most of its magnets, ordered alloys and semimetals, every crystal of over 24 atoms, and those with Pr, Nd or a noble gas. Eleven electron barriers with those metals, seven of them Cr's, were then 0.77 eV off, or 0.43 without Cr on BN, which was 2.2 eV too low. Three more were stopped unfinished.", "properties": {"electron barrier": {"bar": "missed, with an error in a change of substrate of 0.63 eV, against a bar of 0.40 and 1.31 for predicting no change", "least_change_taken_as_resolved": "0.65 eV"}, "hole barrier": {"bar": "missed, with an error in a change of substrate of 0.80 eV, against a bar of 0.40 and 1.71 for predicting no change", "least_change_taken_as_resolved": "0.8 eV"}}, "failed": {"a barrier's change between two metals on one substrate": "an error of 0.44 eV, against a bar of 0.40 and 0.38 for predicting no change", "work of separation": "an error in a change of 1.04 J/m², against a bar of 0.45 and 0.54 for predicting no change"}}, "known_limit": "Against measurements of liquid metals on crystals with a gap, this method's works of separation did worse than predicting no change. They are those of ideal, clean faces, and can be many times the measured ones, above all on diamond, SiC and nitrides. Our DFT code often warns that a k-mesh, which is shifted off Γ, lacks the crystal's symmetry. For 107 bulk crystals with that warning, the HSE06 gaps were within 0.1 eV of VASP's. Its effect on the slabs is untested.", "warnings": ["HSE06 can miss a magnet's gap by over 1 eV. It makes those of iron(III)'s and chromium(III)'s oxides too wide, and those of manganese(II)'s compounds too narrow.", "Nothing tests how far the two crystals would react in time, or whether this interface could be grown. Other faces, endings or oxygen contents can give very different values."], "caution": "Some of these results are doubtful; see the notes after them.", "substrate": {"formula": "MnS", "space_group": "Fm-3m", "lattice_lengths_A": [5.145, 5.145, 5.145], "face": "(100)", "cells_in_the_ending": 1, "outer_planes_before_relaxing": "Mn₂S₂, Mn₂S₂ at 2.6 Å", "on_the_relaxed_bare_face": "each element's outermost atom lies at a depth of 0.0 Å for S and 0.2 Å for Mn", "space_group_note": "The group is that without the spins. The cell was relaxed in a magnetic order of lower symmetry.", "hse06_gap_eV": 2.82, "r2scan_rvv10_gap_without_spin_orbit_coupling_eV": 1.64, "spin_orbit_coupling_included": false, "bare_ionisation_energy_eV": 5.32, "bare_electron_affinity_eV": 2.5}, "film": {"formula": "MoTe2", "space_group": "P2_1/m", "lattice_lengths_A": [6.331, 3.497, 14.167], "face": "(001)", "cells_in_the_ending": 1, "outer_planes_before_relaxing": "Te, Te at 0.6 Å, Mo₂ at 2.1 Å", "on_the_relaxed_bare_face": "each element's outermost atom lies at a depth of 0.0 Å for Te and 2.0 Å for Mo", "note": "The lattice lengths are the unstrained crystal's, and the bare levels the strained film's.", "bare_work_function_eV": 4.64}, "fit": "6 cells of MoTe₂(001) on 5 of MnS(100), with [010] along [010], in 132.4 Å² and 212 atoms; the film is strained by +3.5% and −3.7% in the plane and +0.7% along its normal", "values": {"electron_barrier_eV": 2.17, "hole_barrier_eV": 0.65, "work_of_separation_J_per_m2": 0.34, "shortest_distance_across_A": 3.41, "interface_dipole_eV": -0.03}, "standard_errors": {"electron_barrier_eV": 0.01, "hole_barrier_eV": 0.01, "shortest_distance_across_A": 0.01}, "definitions": {"electron_barrier_eV": "The substrate's conduction edge less the Fermi level.", "hole_barrier_eV": "The Fermi level less the substrate's valence edge.", "work_of_separation_J_per_m2": "The energy to part the interface into two relaxed slabs, with the film still strained.", "shortest_distance_across_A": "The shortest distance between an atom of the substrate and one of the film.", "interface_dipole_eV": "How far joining raises the film's levels against the substrate's, from where a common vacuum level puts them.", "standard_errors": "Rough allowances for tied endings, a field in a slab, charge in r²SCAN's bands or a semimetal's gap on the k-mesh. They aren't statistical, and leave out the method's own error."}, "search": ["the learned potential PET-MAD, with D3's dispersion, relaxed 32 placings of 2 pairs of endings, and has a work of separation of 0.34 J/m² for this one", "MnS ends, before relaxing and in one cell of its face, in Mn₂S₂, Mn₂S₂ at 2.6 Å", "MoTe₂ ends, before relaxing and in one cell of its face, in Te, Te at 0.6 Å, Mo₂ at 2.1 Å", "the potential has no spin, and was given Mg in place of Mn"], "other_endings": ["in the same DFT with MoTe₂ ending in another arrangement of the same planes, which ranks 0.00 J/m² behind: electron barrier 2.18 eV, hole barrier 0.64 eV, dipole −0.03 eV and work of separation 0.34 J/m², with a bare work function of 4.65 eV for MoTe₂ and Te–Mn nearest across (its joined cell's furthest atom, of Te, moved 0.34 Å)", "another pair of endings ties with the first, in this ranking or in the potential's alone, so its values could have come first"], "bonding": "shortest distance across 3.41 Å (Te–Mn, the film's atom first); contacts within 1.17 times their covalent radii and 0.7 Å of both atoms' shortest: none", "magnetism": ["bulk MnS is antiferromagnetic, with 4.3 µB on Mn, which came lowest from 3 collinear starts in VASP's r²SCAN before it was relaxed, by 76 meV for each magnetic atom; longer and non-collinear orders weren't tried, and the real crystal's may differ", "in our DFT code's spheres, which differ from VASP's, its magnetic atoms nearest the interface have 4.2 to 4.3 µB on Mn, against 4.3 µB on Mn at the bare face; inside the slab they have 4.3 µB on Mn", "MnS's cells are counted as magnetic ones, and its slab's moments needn't cancel", "with spins started as in the bulk, the joined cell has 0.0 µB, and its parts 0.0"], "moments_of_the_structures_atoms_bohr_magnetons": [4.29, 0.03, -4.29, -0.03, 4.3, -0.01, -4.3, 0.01, 4.29, 0.0, -4.29, -0.0, 4.28, -0.0, -4.28, 0.0, 4.28, -0.0, -4.29, 0.0, 4.29, 0.01, -4.27, -0.01, 4.27, -0.02, -4.27, 0.02, 4.29, 0.03, -4.29, -0.03, 4.3, -0.01, -4.3, 0.01, 4.29, 0.0, -4.29, -0.0, 4.28, -0.0, -4.28, 0.0, 4.28, -0.0, -4.28, 0.0, 4.28, 0.01, -4.29, -0.01, 4.25, -0.02, -4.26, 0.02, 4.29, 0.03, -4.29, -0.03, 4.3, -0.01, -4.3, 0.01, 4.29, 0.0, -4.29, -0.0, 4.28, -0.0, -4.28, 0.0, 4.28, -0.0, -4.28, 0.0, 4.29, 0.01, -4.29, -0.01, 4.28, -0.02, -4.26, 0.02, 4.29, 0.03, -4.29, -0.03, 4.3, -0.01, -4.3, 0.01, 4.29, 0.0, -4.29, -0.0, 4.28, -0.0, -4.28, 0.0, 4.28, -0.0, -4.28, 0.0, 4.29, 0.01, -4.28, -0.01, 4.26, -0.02, -4.25, 0.02, 4.29, 0.03, -4.29, -0.03, 4.3, -0.01, -4.3, 0.01, 4.29, 0.0, -4.29, -0.0, 4.28, -0.0, -4.28, 0.0, 4.28, -0.0, -4.27, 0.0, 4.27, 0.01, -4.29, -0.01, 4.27, -0.02, -4.27, 0.02, -0.0, 0.0, -0.0, -0.0, -0.0, 0.0, -0.0, 0.0, 0.0, 0.0, -0.0, -0.0, 0.0, 0.0, 0.0, 0.0, -0.0, -0.0, 0.0, 0.0, -0.0, -0.0, -0.0, 0.0, -0.0, -0.0, 0.0, -0.0, 0.0, -0.0, -0.0, -0.0, -0.01, 0.0, 0.0, 0.0, -0.0, 0.0, -0.0, -0.0, -0.0, 0.0, 0.0, 0.0, 0.0, 0.0, -0.0, -0.0, 0.0, -0.0, -0.0, 0.0, -0.0, 0.0, 0.0, 0.0, 0.01, -0.0, -0.0, 0.0, 0.0, -0.0, 0.0, -0.0, 0.0, -0.0, -0.0, -0.0, -0.01, 0.01, 0.0, 0.0], "structure": {"cell_A": [[-7.292, 7.261, 0.0], [-10.938, -7.261, 0.0], [0.0, 0.0, 43.2]], "symbols": "Mn S Mn S Mn S Mn S Mn S Mn S Mn S Mn S Mn S Mn S Mn S Mn S Mn S Mn S Mn S Mn S Mn S Mn S Mn S Mn S Mn S Mn S Mn S Mn S Mn S Mn S Mn S Mn S Mn S Mn S Mn S Mn S Mn S Mn S Mn S Mn S Mn S Mn S Mn S Mn S Mn S Mn S Mn S Mn S Mn S Mn S Mn S Mn S Mn S Mn S Mn S Mn S Mn S Mn S Mn S Mn S Mn S Mn S Mn S Mn S Mn S Mn S Mn S Mn S Mn S Mn S Mn S Mn S Mn S Mn S Te Te Mo Mo Te Te Te Te Mo Mo Te Te Te Te Mo Mo Te Te Te Te Mo Mo Te Te Te Te Mo Mo Te Te Te Te Mo Mo Te Te Te Te Mo Mo Te Te Te Te Mo Mo Te Te Te Te Mo Mo Te Te Te Te Mo Mo Te Te Te Te Mo Mo Te Te Te Te Mo Mo Te Te", "substrate_atoms": 140, "positions_from_the_learned_potential_A": [[-7.29, -3.69, 6.8], [-5.47, -1.88, 6.61], [-7.29, -0.06, 6.8], [-12.76, 1.75, 6.61], [-5.47, -1.88, 9.23], [-7.29, -0.06, 9.31], [-12.76, 1.75, 9.23], [-7.29, -3.69, 9.32], [-7.29, -0.06, 11.89], [-12.76, 1.75, 11.89], [-7.29, -3.69, 11.89], [-5.47, -1.88, 11.89], [-12.76, 1.77, 14.46], [-7.29, -3.68, 14.46], [-5.47, -1.86, 14.46], [-7.29, -0.05, 14.46], [-7.29, -3.66, 17.03], [-5.47, -1.85, 17.03], [-7.29, -0.03, 17.03], [-12.76, 1.78, 17.03], [-5.47, -1.85, 19.68], [-7.29, -0.02, 19.63], [-12.77, 1.79, 19.65], [-7.29, -3.66, 19.61], [-14.6, -0.02, 22.15], [-12.77, 1.79, 22.21], [-7.29, -3.65, 22.16], [-5.46, -1.83, 22.31], [-10.94, 3.57, 6.8], [-9.12, 5.38, 6.61], [-3.65, -0.06, 6.8], [-9.12, 1.75, 6.61], [-9.12, 5.38, 9.23], [-3.65, -0.06, 9.31], [-9.12, 1.75, 9.23], [-10.94, 3.57, 9.32], [-3.65, -0.06, 11.89], [-9.12, 1.75, 11.89], [-10.94, 3.57, 11.89], [-9.12, 5.38, 11.89], [-9.12, 1.77, 14.46], [-10.94, 3.58, 14.46], [-9.12, 5.4, 14.46], [-3.65, -0.05, 14.46], [-10.94, 3.6, 17.03], [-9.12, 5.41, 17.03], [-3.65, -0.03, 17.03], [-9.12, 1.78, 17.03], [-9.12, 5.41, 19.67], [-3.65, -0.03, 19.61], [-9.12, 1.78, 19.69], [-10.93, 3.6, 19.61], [-10.94, -0.03, 22.12], [-9.12, 1.77, 22.33], [-10.94, 3.61, 22.13], [-9.13, 5.4, 22.28], [-7.29, 3.57, 6.8], [-5.47, 5.38, 6.61], [-7.29, 7.2, 6.8], [-5.47, 1.75, 6.61], [-5.47, 5.38, 9.23], [-7.29, 7.2, 9.31], [-5.47, 1.75, 9.23], [-7.29, 3.57, 9.32], [-7.29, 7.2, 11.89], [-5.47, 1.75, 11.89], [-7.29, 3.57, 11.89], [-5.47, 5.38, 11.89], [-5.47, 1.77, 14.46], [-7.29, 3.58, 14.46], [-5.47, 5.4, 14.46], [-7.29, 7.21, 14.46], [-7.29, 3.6, 17.03], [-5.47, 5.41, 17.03], [-7.29, 7.23, 17.03], [-5.47, 1.78, 17.03], [-5.47, 5.42, 19.67], [-7.29, 7.23, 19.62], [-5.47, 1.79, 19.68], [-7.29, 3.59, 19.62], [-7.28, -0.02, 22.16], [-5.45, 1.8, 22.31], [-7.3, 3.59, 22.13], [-5.47, 5.42, 22.28], [-3.65, 3.57, 6.8], [-12.76, -1.88, 6.61], [-14.59, -0.06, 6.8], [-1.82, 1.75, 6.61], [-12.76, -1.88, 9.23], [-14.58, -0.06, 9.31], [-1.82, 1.75, 9.23], [-3.65, 3.57, 9.32], [-14.58, -0.06, 11.89], [-1.82, 1.75, 11.89], [-3.65, 3.57, 11.89], [-12.76, -1.88, 11.89], [-1.82, 1.77, 14.46], [-3.65, 3.58, 14.46], [-12.76, -1.86, 14.46], [-14.58, -0.05, 14.46], [-3.65, 3.6, 17.03], [-12.76, -1.85, 17.03], [-14.58, -0.03, 17.03], [-1.82, 1.78, 17.03], [-12.76, -1.84, 19.69], [-14.59, -0.04, 19.62], [-1.81, 1.78, 19.66], [-3.64, 3.6, 19.61], [-3.64, -0.03, 22.12], [-1.81, 1.78, 22.25], [-3.64, 3.61, 22.12], [-12.75, -1.84, 22.32], [-10.94, -3.69, 6.8], [-9.12, -1.88, 6.61], [-10.94, -0.06, 6.8], [-9.12, -5.51, 6.61], [-9.12, -1.88, 9.23], [-10.94, -0.06, 9.31], [-9.12, -5.51, 9.23], [-10.94, -3.69, 9.32], [-10.94, -0.06, 11.89], [-9.12, -5.51, 11.89], [-10.94, -3.69, 11.89], [-9.12, -1.88, 11.89], [-9.12, -5.49, 14.46], [-10.94, -3.68, 14.46], [-9.12, -1.86, 14.46], [-10.94, -0.05, 14.46], [-10.94, -3.66, 17.03], [-9.12, -1.85, 17.03], [-10.94, -0.03, 17.03], [-9.12, -5.48, 17.03], [-9.11, -1.85, 19.66], [-10.94, -0.03, 19.6], [-9.11, -5.47, 19.69], [-10.94, -3.66, 19.62], [-7.29, 7.23, 22.15], [-9.11, -5.48, 22.32], [-10.93, -3.67, 22.15], [-9.11, -1.85, 22.23], [-8.82, -5.31, 36.59], [-7.9, -1.67, 36.01], [-10.54, -4.6, 34.64], [-7.8, -4.04, 34.44], [-17.72, 0.29, 33.09], [-9.51, -3.32, 32.49], [-1.23, 1.05, 29.63], [-8.84, -5.01, 29.03], [-10.45, -6.91, 27.67], [-8.95, -2.65, 27.49], [-10.59, -4.55, 26.09], [-7.25, -3.39, 25.53], [-9.43, 4.37, 36.59], [-1.22, 0.75, 36.01], [-3.85, -2.18, 34.64], [-8.41, 5.65, 34.44], [-11.03, 2.72, 33.09], [-2.83, -0.9, 32.49], [-12.78, 3.49, 29.63], [-9.44, 4.67, 29.06], [-11.06, 2.76, 27.71], [-2.24, -0.25, 27.5], [-3.87, -2.16, 26.1], [-7.81, 6.36, 25.53], [-13.68, -0.47, 36.59], [-12.77, 3.17, 36.01], [-15.4, 0.24, 34.64], [-12.66, 0.81, 34.44], [-15.29, -2.13, 33.09], [-14.38, 1.52, 32.49], [-6.09, 5.91, 29.64], [-13.71, -0.17, 29.07], [-15.32, -2.07, 27.7], [-13.81, 2.19, 27.5], [-15.42, 0.27, 26.1], [-12.07, 1.46, 25.6], [-7.0, 1.95, 36.59], [-6.08, 5.59, 36.01], [-8.71, 2.66, 34.64], [-5.98, 3.23, 34.44], [-8.6, 0.29, 33.09], [-7.69, 3.94, 32.49], [-10.33, 1.07, 29.68], [-7.02, 2.27, 29.05], [-8.64, 0.36, 27.7], [-7.12, 4.64, 27.5], [-8.74, 2.71, 26.15], [-5.4, 3.88, 25.58], [-11.25, -2.89, 36.59], [-10.34, 0.75, 36.01], [-12.97, -2.18, 34.64], [-10.23, -1.62, 34.44], [-12.86, -4.55, 33.09], [-11.94, -0.9, 32.49], [-3.65, 3.49, 29.65], [-11.26, -2.61, 29.06], [-12.89, -4.51, 27.69], [-11.36, -0.23, 27.56], [-13.0, -2.14, 26.17], [-9.68, -0.92, 25.58], [-4.57, -0.47, 36.59], [-3.65, 3.17, 36.01], [-6.28, 0.24, 34.64], [-3.55, 0.81, 34.44], [-6.17, -2.13, 33.09], [-5.26, 1.52, 32.49], [-7.9, -1.37, 29.62], [-4.58, -0.2, 29.03], [-6.2, -2.09, 27.65], [-4.7, 2.19, 27.54], [-6.33, 0.28, 26.11], [-3.02, 1.46, 25.58]], "relaxed_positions_A": [[-7.29, -3.69, 6.8], [-5.47, -1.88, 6.61], [-7.29, -0.06, 6.8], [-12.76, 1.75, 6.61], [-5.47, -1.88, 9.23], [-7.29, -0.06, 9.31], [-12.76, 1.75, 9.23], [-7.29, -3.69, 9.32], [-7.29, -0.06, 11.89], [-12.76, 1.75, 11.89], [-7.29, -3.69, 11.89], [-5.47, -1.88, 11.89], [-12.76, 1.77, 14.46], [-7.29, -3.68, 14.46], [-5.47, -1.86, 14.46], [-7.29, -0.05, 14.46], [-7.29, -3.66, 17.03], [-5.47, -1.85, 17.03], [-7.29, -0.03, 17.03], [-12.76, 1.78, 17.03], [-5.47, -1.87, 19.69], [-7.28, -0.04, 19.61], [-12.77, 1.77, 19.64], [-7.29, -3.67, 19.6], [-14.6, 0.01, 22.1], [-12.77, 1.81, 22.18], [-7.29, -3.62, 22.11], [-5.46, -1.82, 22.27], [-10.94, 3.57, 6.8], [-9.12, 5.38, 6.61], [-3.65, -0.06, 6.8], [-9.12, 1.75, 6.61], [-9.12, 5.38, 9.23], [-3.65, -0.06, 9.31], [-9.12, 1.75, 9.23], [-10.94, 3.57, 9.32], [-3.65, -0.06, 11.89], [-9.12, 1.75, 11.89], [-10.94, 3.57, 11.89], [-9.12, 5.38, 11.89], [-9.12, 1.77, 14.46], [-10.94, 3.58, 14.46], [-9.12, 5.4, 14.46], [-3.65, -0.05, 14.46], [-10.94, 3.6, 17.03], [-9.12, 5.41, 17.03], [-3.65, -0.03, 17.03], [-9.12, 1.78, 17.03], [-9.11, 5.39, 19.68], [-3.65, -0.04, 19.6], [-9.12, 1.75, 19.69], [-10.93, 3.59, 19.6], [-10.94, 0.0, 22.06], [-9.13, 1.78, 22.28], [-10.95, 3.64, 22.08], [-9.13, 5.41, 22.24], [-7.29, 3.57, 6.8], [-5.47, 5.38, 6.61], [-7.29, 7.2, 6.8], [-5.47, 1.75, 6.61], [-5.47, 5.38, 9.23], [-7.29, 7.2, 9.31], [-5.47, 1.75, 9.23], [-7.29, 3.57, 9.32], [-7.29, 7.2, 11.89], [-5.47, 1.75, 11.89], [-7.29, 3.57, 11.89], [-5.47, 5.38, 11.89], [-5.47, 1.77, 14.46], [-7.29, 3.58, 14.46], [-5.47, 5.4, 14.46], [-7.29, 7.21, 14.46], [-7.29, 3.6, 17.03], [-5.47, 5.41, 17.03], [-7.29, 7.23, 17.03], [-5.47, 1.78, 17.03], [-5.47, 5.4, 19.67], [-7.29, 7.21, 19.6], [-5.46, 1.76, 19.68], [-7.29, 3.58, 19.6], [-7.28, 0.01, 22.11], [-5.45, 1.81, 22.27], [-7.3, 3.62, 22.08], [-5.48, 5.43, 22.24], [-3.65, 3.57, 6.8], [-12.76, -1.88, 6.61], [-14.59, -0.06, 6.8], [-1.82, 1.75, 6.61], [-12.76, -1.88, 9.23], [-14.58, -0.06, 9.31], [-1.82, 1.75, 9.23], [-3.65, 3.57, 9.32], [-14.58, -0.06, 11.89], [-1.82, 1.75, 11.89], [-3.65, 3.57, 11.89], [-12.76, -1.88, 11.89], [-1.82, 1.77, 14.46], [-3.65, 3.58, 14.46], [-12.76, -1.86, 14.46], [-14.58, -0.05, 14.46], [-3.65, 3.6, 17.03], [-12.76, -1.85, 17.03], [-14.58, -0.03, 17.03], [-1.82, 1.78, 17.03], [-12.76, -1.87, 19.69], [-14.59, -0.05, 19.6], [-1.81, 1.76, 19.66], [-3.64, 3.59, 19.6], [-3.65, 0.01, 22.08], [-1.81, 1.8, 22.22], [-3.63, 3.65, 22.07], [-12.75, -1.82, 22.28], [-10.94, -3.69, 6.8], [-9.12, -1.88, 6.61], [-10.94, -0.06, 6.8], [-9.12, -5.51, 6.61], [-9.12, -1.88, 9.23], [-10.94, -0.06, 9.31], [-9.12, -5.51, 9.23], [-10.94, -3.69, 9.32], [-10.94, -0.06, 11.89], [-9.12, -5.51, 11.89], [-10.94, -3.69, 11.89], [-9.12, -1.88, 11.89], [-9.12, -5.49, 14.46], [-10.94, -3.68, 14.46], [-9.12, -1.86, 14.46], [-10.94, -0.05, 14.46], [-10.94, -3.66, 17.03], [-9.12, -1.85, 17.03], [-10.94, -0.03, 17.03], [-9.12, -5.48, 17.03], [-9.11, -1.87, 19.65], [-10.94, -0.05, 19.59], [-9.11, -5.5, 19.7], [-10.94, -3.67, 19.6], [-7.29, 7.27, 22.1], [-9.12, -5.47, 22.28], [-10.93, -3.63, 22.1], [-9.1, -1.85, 22.2], [-8.9, -5.38, 36.77], [-7.99, -1.73, 36.19], [-10.62, -4.67, 34.81], [-7.89, -4.1, 34.62], [-17.8, 0.23, 33.27], [-9.6, -3.38, 32.67], [-1.21, 1.07, 29.63], [-8.82, -5.03, 29.04], [-10.45, -6.91, 27.67], [-8.94, -2.65, 27.48], [-10.6, -4.52, 26.09], [-7.25, -3.4, 25.52], [-9.51, 4.3, 36.77], [-1.3, 0.69, 36.19], [-3.93, -2.25, 34.81], [-8.49, 5.58, 34.62], [-11.12, 2.65, 33.27], [-2.91, -0.96, 32.67], [-12.76, 3.51, 29.63], [-9.42, 4.65, 29.06], [-11.05, 2.76, 27.7], [-2.25, -0.23, 27.49], [-3.88, -2.13, 26.1], [-7.83, 6.33, 25.54], [-13.76, -0.54, 36.77], [-12.85, 3.11, 36.19], [-15.48, 0.17, 34.81], [-12.75, 0.74, 34.62], [-15.37, -2.19, 33.27], [-14.46, 1.46, 32.67], [-6.07, 5.93, 29.64], [-13.69, -0.19, 29.07], [-15.32, -2.08, 27.69], [-13.8, 2.19, 27.5], [-15.42, 0.3, 26.1], [-12.08, 1.45, 25.58], [-7.08, 1.88, 36.77], [-6.16, 5.53, 36.19], [-8.8, 2.59, 34.81], [-6.06, 3.16, 34.62], [-8.68, 0.23, 33.27], [-7.77, 3.88, 32.67], [-10.31, 1.09, 29.67], [-7.0, 2.23, 29.06], [-8.64, 0.36, 27.69], [-7.11, 4.63, 27.5], [-8.75, 2.75, 26.13], [-5.42, 3.87, 25.56], [-11.33, -2.96, 36.77], [-10.42, 0.69, 36.19], [-13.05, -2.25, 34.81], [-10.32, -1.68, 34.62], [-12.94, -4.61, 33.27], [-12.03, -0.96, 32.67], [-3.63, 3.5, 29.65], [-11.24, -2.63, 29.06], [-12.9, -4.5, 27.68], [-11.37, -0.23, 27.55], [-13.01, -2.11, 26.14], [-9.7, -0.93, 25.56], [-4.65, -0.54, 36.77], [-3.73, 3.11, 36.19], [-6.36, 0.17, 34.81], [-3.63, 0.74, 34.62], [-6.25, -2.19, 33.27], [-5.34, 1.46, 32.67], [-7.89, -1.35, 29.62], [-4.57, -0.21, 29.04], [-6.2, -2.08, 27.64], [-4.7, 2.18, 27.52], [-6.34, 0.32, 26.1], [-3.03, 1.44, 25.55]], "largest_force_eV_per_A": 0.06}, "notes_on_the_results": {"warnings": ["MoTe₂ has few states at its Fermi level, which its faces, strain or doping can therefore move, and it's calculated without spin–orbit coupling."]}, "run_times": ["structure search with the learned potential PET-MAD and D3 (212 atoms): 214 s on 16 vCPUs (AMD EPYC).", "r²SCAN+rVV10 potentials and edges of a bulk crystal in our DFT code (4 atoms): 8 s on 16 vCPUs (AMD EPYC).", "HSE06 band edges of a bulk crystal in our DFT code (4 atoms): 10 s on 16 vCPUs (Intel Xeon).", "r²SCAN+rVV10 relaxation of a slab in our DFT code, 2 runs (212 atoms): 923 to 995 s each on 60 vCPUs (Intel Xeon).", "r²SCAN+rVV10 single point of a slab in our DFT code, 3 runs (140 to 212 atoms): 178 to 772 s each on 60 vCPUs (Intel Xeon).", "r²SCAN+rVV10 relaxation of a slab in our DFT code, 3 runs (72 to 140 atoms): 106 to 434 s each on 16 vCPUs (Intel Xeon).", "r²SCAN+rVV10 single point of a slab in our DFT code, 2 runs (72 atoms): 40 to 47 s each on 16 vCPUs (AMD EPYC, Intel Xeon)."]}